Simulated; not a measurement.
{"property": "wetting of a surface by a metal: the energies of its first pseudomorphic layers", "metal": "Os", "substrate": "Ru(0001)", "series": ["Whole layers on Ru(0001), by the metal", "Whole layers of Os, by the substrate"], "slab": "The slab was cut from the bulk crystal, and its lowest 2 atoms are held. Its cell has 8 atoms.", "method": "Plane-wave PAW DFT, with a dipole correction, a 18×18 k-mesh and 0.15 eV of Gaussian smearing, from which the energies are extrapolated to none. r²SCAN+rVV10 (cutoff 570 eV) chose the structures. PBEsol (420 eV), rev-vdW-DF2 (420 eV) and RPBE (420 eV) relaxed those again wherever they give a value, with no wider search. Each of these has its own lattice constant, with r²SCAN+rVV10's c/a. In the DFT code each final energy had a search for lower electronic states with collinear spins, which doesn't try every magnetic order. There is no spin–orbit, zero-point or thermal term, and no vibrations were calculated. The free atom is in each method's lowest state, which needn't be the real atom's.", "search": "Each layer has one atom in the face's smallest cell. It was relaxed from each deep hollow of the best stack so far. Each method then relaxed the best again from a shifted start with no symmetry, while the other places may be saddles. The buried layer began as the first, with its atom and the substrate's top one swapped. The face's smallest cell allows nothing with a longer period, such as a slightly denser or looser layer, a dislocation, a ripple, or an alloy or antiferromagnetic order within a layer, any of which could lie lower. The clean face is unreconstructed too, which favours wetting where the real one reconstructs.", "definitions": "A layer's energy is the best stack's with it less the best without it, for each atom, over the unstrained bulk metal. If the first is negative, a whole layer is lower than large islands on this bare surface, so the metal wets it in equilibrium. If it's positive, this pseudomorphic layer alone doesn't wet.", "known_errors": "This method missed our own mark against measurements. In r²SCAN+rVV10 the first layer's sign gave the observed growth in 29 of 35 pairs, and wrongly said 'wets' in 1 and 'does not wet' in 5, while guessing that metals alone are wetted gets 29. Most of the latter misses are cobalt's. Real growth needn't be in equilibrium, and no nitride or carbide was among those pairs. On twelve of their own faces, metals' layers, which should be zero, were within 0.04 eV of it (about 1% of their cohesive energies). The smallest cell can hold a layer that isn't stable. Growing a stack layer by layer can miss a lower one. ", "layers'_energies_over_the_bulk_metal_eV": {"layer 1": {"r²SCAN+rVV10": 0.14, "PBEsol": 0.11, "rev-vdW-DF2": 0.11, "RPBE": 0.13}, "layer 2": {"r²SCAN+rVV10": -0.01, "PBEsol": 0.0, "rev-vdW-DF2": 0.0, "RPBE": -0.01}, "layer 3": {"r²SCAN+rVV10": 0.03, "PBEsol": 0.02, "rev-vdW-DF2": 0.02, "RPBE": 0.02}}, "agreement_on_the_sign": {"layer 1": "all 4 methods agree", "layer 2": "too close to tell, as a value is within 0.04 eV of zero", "layer 3": "too close to tell, as a value is within 0.04 eV of zero"}, "first_layer's_change_of_the_surface_energy_J_per_m2": {"r²SCAN+rVV10": 0.36, "PBEsol": 0.29, "rev-vdW-DF2": 0.28, "RPBE": 0.32}, "first_layer's_binding_against_free_atoms_eV": {"r²SCAN+rVV10": 8.42, "PBEsol": 9.35, "rev-vdW-DF2": 8.6, "RPBE": 7.46}, "first_layer_buried_under_the_substrate's_top_layer_over_lying_on_it_eV": {"r²SCAN+rVV10": -0.16, "PBEsol": -0.14, "rev-vdW-DF2": -0.13, "RPBE": -0.16}, "free_atom's_unpaired_electrons": {"r²SCAN+rVV10": 4.0, "PBEsol": 4.0, "rev-vdW-DF2": 4.0, "RPBE": 4.0}, "bulk_metal_cohesive_energy_eV": {"r²SCAN+rVV10": 8.56, "PBEsol": 9.46, "rev-vdW-DF2": 8.71, "RPBE": 7.59}, "in_r²SCAN+rVV10": {"surface_cell_ang": [[2.697, 0.0], [1.348, 2.335]], "bulk_metal": "hcp, with a = 2.731 Å and c = 4.309 Å", "principal_strains_of_the_layers_percent": {"against its own hcp (0001)": [-1.2, -1.2]}, "clean_slab": {"work_function_eV": 5.11}, "with 1 layer": {"neighbours_beneath_from_the_first_layer_up": ["3 Ru at 2.59 Å, and straight above Ru at a depth of 4.20 Å"], "top_layer's_other_places_over_this_one_eV": {"3 Ru at 2.61 Å": 0.16}, "bader_charges_from_the_first_layer_up_e": [-0.09], "Hirshfeld_moments_from_the_first_layer_up_muB": [0.0], "top_layer's_d_band_centre_within_-10_to_8_eV_of_the_Fermi_level_eV": -1.76, "work_function_eV": 5.49, "atoms_ang": ["Ru 0.000 0.000 2.000", "Ru 2.697 1.557 4.127", "Ru 0.000 0.000 6.241", "Ru 2.697 1.557 8.387", "Ru 0.000 0.000 10.510", "Ru 2.697 1.557 12.626", "Ru 0.000 0.000 14.774", "Ru 2.697 1.557 16.911", "Os 4.045 2.335 18.978"]}, "with 2 layers": {"neighbours_beneath_from_the_first_layer_up": ["3 Ru at 2.65 Å, and straight above Ru at a depth of 4.31 Å", "3 Os at 2.60 Å, and straight above Ru at a depth of 4.23 Å"], "top_layer's_other_places_over_this_one_eV": {"3 Os at 2.63 Å": 0.2}, "bader_charges_from_the_first_layer_up_e": [0.06, -0.07], "Hirshfeld_moments_from_the_first_layer_up_muB": [0.0, 0.0], "top_layer's_d_band_centre_within_-10_to_8_eV_of_the_Fermi_level_eV": -1.84, "work_function_eV": 5.42, "atoms_ang": ["Ru 0.000 0.000 2.000", "Ru 2.697 1.557 4.127", "Ru 0.000 0.003 6.240", "Ru 2.697 1.562 8.380", "Ru 0.000 0.008 10.513", "Ru 2.697 1.566 12.627", "Ru 0.000 0.011 14.747", "Ru 2.697 1.568 16.910", "Os 4.045 2.347 19.055", "Os 6.742 3.904 21.139"]}, "with 3 layers": {"neighbours_beneath_from_the_first_layer_up": ["3 Ru at 2.67 Å, and straight above Ru at a depth of 4.30 Å", "3 Os at 2.66 Å, and straight above Ru at a depth of 4.33 Å", "3 Os at 2.61 Å, and straight above Os at a depth of 4.25 Å"], "top_layer's_other_places_over_this_one_eV": {"3 Os at 2.64 Å": 0.22}, "bader_charges_from_the_first_layer_up_e": [-0.04, 0.1, -0.08], "Hirshfeld_moments_from_the_first_layer_up_muB": [0.0, 0.0, 0.0], "top_layer's_d_band_centre_within_-10_to_8_eV_of_the_Fermi_level_eV": -1.81, "work_function_eV": 5.46, "atoms_ang": ["Ru 0.000 0.000 2.000", "Ru 2.697 1.557 4.127", "Ru 0.000 0.002 6.241", "Ru 2.697 1.561 8.380", "Ru 0.000 0.006 10.509", "Ru 2.697 1.564 12.634", "Ru 0.000 0.008 14.755", "Ru 2.697 1.566 16.886", "Os 4.045 2.344 19.056", "Os 6.742 3.901 21.216", "Os 8.090 4.680 23.309"]}, "with the buried layer": {"top_atoms_ang": ["Ru 2.697 1.557 12.623", "Ru 0.000 0.000 14.780", "Os 2.697 1.557 16.921", "Ru 4.045 2.336 18.984"]}}, "run_times": ["r²SCAN+rVV10 relaxation of a bulk metal in the DFT code, 2 runs (2 atoms): 12 to 18 s each on 8 vCPUs (AMD EPYC).", "r²SCAN+rVV10 relaxation of a clean slab (8 atoms): 75 s on 16 vCPUs (AMD EPYC).", "r²SCAN+rVV10 relaxation of whole layers, with the search for lower states, in the DFT code, 8 runs (9 to 11 atoms): 169 to 348 s each on 8 vCPUs (AMD EPYC).", "r²SCAN+rVV10 relaxation of whole layers from a shifted start, with no symmetry, in the DFT code, 4 runs (9 to 11 atoms): 64 to 146 s each on 8 vCPUs (AMD EPYC).", "PBEsol relaxation of a bulk metal in the DFT code, 2 runs (2 atoms): 8 to 9 s each on 8 vCPUs (AMD EPYC).", "PBEsol relaxation of a clean slab (8 atoms): 5 s on 16 vCPUs (AMD EPYC).", "PBEsol relaxation of whole layers, with the search for lower states, in the DFT code, 4 runs (9 to 11 atoms): 64 to 158 s each on 8 vCPUs (AMD EPYC).", "PBEsol relaxation of whole layers from a shifted start, with no symmetry, in the DFT code, 4 runs (9 to 11 atoms): 33 to 56 s each on 8 vCPUs (AMD EPYC).", "rev-vdW-DF2 relaxation of a bulk metal in the DFT code, 2 runs (2 atoms): 9 to 17 s each on 8 vCPUs (AMD EPYC).", "rev-vdW-DF2 relaxation of a clean slab (8 atoms): 6 s on 16 vCPUs (AMD EPYC).", "rev-vdW-DF2 relaxation of whole layers, with the search for lower states, in the DFT code, 4 runs (9 to 11 atoms): 77 to 179 s each on 8 vCPUs (AMD EPYC).", "rev-vdW-DF2 relaxation of whole layers from a shifted start, with no symmetry, in the DFT code, 4 runs (9 to 11 atoms): 39 to 69 s each on 8 vCPUs (AMD EPYC).", "RPBE relaxation of a bulk metal in the DFT code, 2 runs (2 atoms): 8 to 9 s each on 8 vCPUs (AMD EPYC).", "RPBE relaxation of a clean slab (8 atoms): 5 s on 16 vCPUs (AMD EPYC).", "RPBE relaxation of whole layers, with the search for lower states, in the DFT code, 4 runs (9 to 11 atoms): 62 to 100 s each on 8 vCPUs (AMD EPYC).", "RPBE relaxation of whole layers from a shifted start, with no symmetry, in the DFT code, 4 runs (9 to 11 atoms): 44 to 67 s each on 8 vCPUs (AMD EPYC).", "r²SCAN+rVV10 single point of a clean slab, with the search for lower states, in the DFT code (8 atoms): 103 s on 16 vCPUs (AMD EPYC).", "r²SCAN+rVV10 states of a free atom in the DFT code (1 atoms): 363 s on 8 vCPUs (AMD EPYC).", "PBEsol single point of a clean slab, with the search for lower states, in the DFT code (8 atoms): 31 s on 16 vCPUs (AMD EPYC).", "PBEsol states of a free atom in the DFT code (1 atoms): 23 s on 8 vCPUs (AMD EPYC).", "rev-vdW-DF2 single point of a clean slab, with the search for lower states, in the DFT code (8 atoms): 32 s on 16 vCPUs (AMD EPYC).", "rev-vdW-DF2 states of a free atom in the DFT code (1 atoms): 43 s on 8 vCPUs (AMD EPYC).", "RPBE single point of a clean slab, with the search for lower states, in the DFT code (8 atoms): 35 s on 16 vCPUs (AMD EPYC).", "RPBE states of a free atom in the DFT code (1 atoms): 55 s on 8 vCPUs (AMD EPYC)."]}